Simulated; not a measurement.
{"reaction": "Hf(N(CH3)2)3Cp + HOSiH2OSiH2OH → Hf(OSiH2OSiH2OH)(N(CH3)2)3 + CpH", "site": "HOSiH2OSiH2OH stands for a pair of neighbouring silanols. The surface is silica.", "what": "Exchange. It was sought as a relay, in which the first OH binds to the molecule's centre and gives its H to the second OH, which gives its own to the ligand.", "abbreviations": {"CpH": "cyclopentadiene, C5H6", "Cp": "cyclopentadienyl, C5H5"}, "about": "In area-selective deposition, unwanted growth often starts at a few sites or flaws of the surface that should stay bare. This is one first reaction at such a site, of a precursor, a fragment of one, an inhibitor, a co-reactant or a by-product. The second reactant is a small molecule that stands for one site of a surface, and its other groups only cap the bonds that would go on into the solid. It's free in the gas, so it lacks the solid's stiffness, crowding and neighbouring sites, and a cap that bends round and binds can set a value or a trend. Each molecule is taken as a monomer, though some dimerise, as many of Al's do. The entropies and rates are those of two free molecules, so they don't give a chance of sticking to a surface. The reaction was listed by rule, so the same pair may react faster in another way, and its molecules may never have been made. A complex may be held by a cap, and needn't be the lowest. Formulas show which atoms were joined at the start, and no multiple bonds.", "method": {"program": "PySCF 2.15.1, in Gaussian basis sets with density fitting. Elements beyond Kr have scalar-relativistic core potentials, and lighter ones no relativity.", "search": "The learned potential OrbMol-v2 searched each molecule's shapes, conformers and spins. It sought the path from random guesses with the bonds half made, and by drawing the free molecules together, and followed each saddle down on both sides. Isomers of one complex are taken to interconvert freely.", "structures": "The lowest few forms of each molecule and the lowest path's saddles were relaxed in ωB97X-D3(BJ), in def2-TZVP with def2-SVP on C and H. So were that path's intermediates, and the reactants' complex and the deepest one where the potential binds them by over 34 kJ/mol, in one whole spin. That functional also gave the harmonic vibrations (by finite differences), the dipoles, the Mayer bond orders and the Hirshfeld charges, whose free atoms are spherical, spin-restricted Hartree–Fock ones.", "energies": "Single points on those structures in def2-TZVPD, with no counterpoise correction. ωB97M-V is the main method, and each molecule has the spin that is lowest in it. Open shells are unrestricted, and so is a singlet saddle, pair's complex or molecule with a partly filled d shell, where ωB97X-D3(BJ) finds that lower. Those states were tested for stability only in that functional, from which the others start. The d⁰ molecules of Cr, Ru and Os were tested too, unless a doubt says otherwise, but are taken as open shells only where all four functionals prefer that by 8 kJ/mol or more, since exact exchange favours it. Other singlet molecules are restricted and untested. r²SCAN has no exact exchange, and usually puts barriers too low. Spin–orbit coupling is left out, but for the levels of free O, OH and halogen atoms, which are from separate first-order PBE0 runs in our DFT code.", "thermal_terms": "Ideal gases at 1 bar, of rigid rotors with unscaled harmonic vibrations, each in one conformer. The entropy of modes under about 100 cm⁻¹ is damped by Grimme's formula. All the methods share these terms.", "rates": "Transition-state theory from the free reactants over each saddle, with Eckart's tunnelling. That is in series with their meeting, as hard spheres 5 Å across, and with the products' parting, by detailed balance with such a meeting (or for a single product, with its falling apart at kT/h). They're forward rates, in the limit of high pressure, with any complex in a steady state. An error of 10 kJ/mol changes one eightfold at 300 °C. The shared entropies' error can be tenfold too, and isn't in the spread."}, "known_errors": ["Against measurements on small molecules, ωB97M-V missed three of our five marks. Its reaction enthalpies are off by 7 kJ/mol on average (8%) in 27 cases with no transition metal, which passed, and by 20 (24%) in 14 with one, which missed. Its 16 rates of abstraction are off threefold on average, which passed. Its 12 other rates are off twentyfold, and their changes between like cases by 106%, which missed. The worst are its only two of transition metals: Ti(NMe2)4 with NH3 is ten million times too slow, for no known reason, and Fe(CO)4 with H2, which changes spin, 20,000 times too fast. Its 20 activation energies are off by 7 kJ/mol (42%), which missed. In that order CCSD(T), which lacks that Ti case, is off by 6%, 16%, elevenfold, eightfold and 21%. Four more cases have no calculated rate. Nearly all the rates are of silanes and germanes, and none is of Mo, W, Ru, Rh or Ir, nor of an exchange between centres, a silylation, an addition to an oxo or a transfer of O.", "In 47 random cases with a rate, most of them small, a separate search from other random starts gave one over ten times higher in 1 (2%), by 300,000 times, and over ten times lower in 2.", "DFT refines only the potential's lowest saddle for a stage, unless that fails. ", "No site's model was checked against a measurement on a surface. So a small difference between two sites may be chance."], "molecules": {"Hf(N(CH3)2)3Cp": {"spin": "singlet", "reacting_bonds": ["Hf–C 2.51 Å, order 0.35; summed over that group's 5 donor atoms, 1.60"], "charges_e": ["Hf +0.63"], "dipole_D": 0.23, "symmetry_number": 1}, "HOSiH2OSiH2OH": {"spin": "singlet", "reacting_bonds": ["H–O 0.97 Å, order 0.93", "H–O 0.96 Å, order 0.94"], "dipole_D": 2.44, "symmetry_number": 1}, "Hf(OSiH2OSiH2OH)(N(CH3)2)3": {"spin": "singlet", "reacting_bonds": ["Hf–O 2.00 Å, order 0.89", "H–O 1.02 Å, order 0.76"], "charges_e": ["Hf +0.74"], "dipole_D": 1.96, "symmetry_number": 1}, "CpH": {"spin": "singlet", "reacting_bonds": ["H–C 1.11 Å, order 0.92"], "dipole_D": 0.49, "symmetry_number": 2}}, "reaction_enthalpy_at_298_K_kJ_mol": {"ωB97M-V": -39.5, "PW6B95-D3(BJ)": -31.0, "PBE0-D3(BJ)": -40.3, "r²SCAN-D4": -47.5, "range": "16.5 kJ/mol, 42% of their mean size", "signs": "agree"}, "of_which_zero_point_kJ_mol": -2.6, "reaction_entropy_at_298_K_J_mol_K": -15.9, "ωB97M-V_reaction_free_energy_at_1_bar_kJ_mol": {"100 °C": -33.2, "200 °C": -30.8, "300 °C": -28.2, "400 °C": -25.4}, "paths": [{"whole_spin": "singlet", "tries": 332, "path": "The lowest found. A lower one may exist.", "stages": [{"imaginary_mode_cm-1": "1151i", "enthalpy_over_the_free_reactants_at_298_K_kJ_mol": {"ωB97M-V": 80.5, "PW6B95-D3(BJ)": 82.8, "PBE0-D3(BJ)": 65.6, "r²SCAN-D4": 52.1, "range": "30.7 kJ/mol, 44% of their mean size", "signs": "agree"}, "of_which_zero_point_kJ_mol": -9.3, "entropy_at_298_K_J_mol_K": -235.3, "parting": ["Hf–C 2.62 Å, order 0.30; summed over that group's 5 donor atoms, 0.61", "H–O 1.41 Å, order 0.23", "H–O 1.17 Å, order 0.49"], "forming": ["Hf–O 2.13 Å, order 0.56", "H–C 1.50 Å, order 0.42", "H–O 1.07 Å, order 0.69"], "charge_on_the_first_reactants_atoms_e": 0.0, "structure_Å": "Hf 0.00 0.00 0.00; C 1.24 -2.31 1.65; H 1.57 -2.25 2.71; H 0.17 -2.56 1.66; H 1.79 -3.15 1.19; N 1.47 -1.06 0.96; C 2.87 -0.69 0.99; H 3.04 0.26 0.45; H 3.51 -1.46 0.52; H 3.23 -0.55 2.03; C 1.67 0.84 -2.48; H 2.38 1.01 -1.66; H 2.13 0.10 -3.17; H 1.58 1.79 -3.05; N 0.39 0.39 -1.98; C -0.54 0.10 -3.05; H -0.16 -0.69 -3.73; H -1.51 -0.23 -2.65; H -0.73 1.00 -3.67; C -2.81 -1.82 0.18; H -2.83 -2.74 0.79; H -3.44 -2.01 -0.71; H -3.29 -1.02 0.76; N -1.46 -1.46 -0.19; C -0.85 -2.52 -0.98; H -1.39 -2.70 -1.93; H -0.80 -3.48 -0.42; H 0.19 -2.27 -1.26; C -2.04 2.72 1.27; H -2.29 3.50 0.54; C -1.69 2.92 2.59; H -1.63 3.88 3.10; C -1.37 1.64 3.19; H -1.36 1.43 4.26; C -1.65 0.65 2.19; H -1.64 -0.43 2.36; C -2.03 1.31 1.01; H -2.43 0.85 0.10; O 1.02 1.79 0.54; H 1.26 1.79 1.93; Si 1.16 3.33 0.03; H 2.37 3.50 -0.80; H -0.03 3.82 -0.69; O 1.39 4.24 1.40; Si 1.63 3.73 2.93; H 0.75 4.42 3.90; H 3.05 3.86 3.31; O 1.25 2.08 2.96; H 0.11 1.87 3.11"}], "lowest_complexes_found": [{"what": "the reactants' complex", "enthalpy_over_the_free_reactants_at_298_K_kJ_mol": {"ωB97M-V": -84.1, "PW6B95-D3(BJ)": -84.0, "PBE0-D3(BJ)": -77.1, "r²SCAN-D4": -73.7, "range": "10.4 kJ/mol, 13% of their mean size", "signs": "agree"}, "entropy_at_298_K_J_mol_K": -251.6, "parting": ["Hf–C 2.50 Å, order 0.38; summed over that group's 5 donor atoms, 1.77", "H–O 0.97 Å, order 0.89", "H–O 0.96 Å, order 0.94"], "forming": ["Hf–O 2.25 Å, order 0.36", "H–C 4.53 Å, order 0.00", "H–O 1.92 Å, order 0.09"], "other_bonds_between_the_two": ["N–Si 1.96 Å, order 0.61"], "charge_on_the_first_reactants_atoms_e": 0.14}, {"what": "an intermediate that of the reacting bonds has only the old H–O and the new Hf–O and the new H–C, off the path that was found", "enthalpy_over_the_free_reactants_at_298_K_kJ_mol": {"ωB97M-V": -80.1, "PW6B95-D3(BJ)": -71.6, "PBE0-D3(BJ)": -75.3, "r²SCAN-D4": -78.2, "range": "8.5 kJ/mol, 11% of their mean size", "signs": "agree"}, "entropy_at_298_K_J_mol_K": -200.3, "parting": ["Hf–C 4.17 Å, order 0.00", "H–O 0.98 Å, order 0.84", "H–O 2.37 Å, order 0.00"], "forming": ["Hf–O 2.41 Å, order 0.28", "H–C 1.11 Å, order 0.90", "H–O 3.17 Å, order 0.00"], "other_bonds_between_the_two": ["Hf–O 2.02 Å, order 0.81"], "charge_on_the_first_reactants_atoms_e": 0.18}]}], "rates": {"°C": [100, 200, 300, 400], "log10_rate_constant_cm3_per_molecule_and_s": {"ωB97M-V": [-29.5, -27.1, -25.5, -24.3], "PW6B95-D3(BJ)": [-29.9, -27.4, -25.7, -24.5], "PBE0-D3(BJ)": [-27.5, -25.5, -24.2, -23.2], "r²SCAN-D4": [-25.6, -24.0, -22.9, -22.1], "range": [4.3, 3.4, 2.8, 2.4]}, "ωB97M-V_log10_chance_per_collision": [-19.9, -17.6, -16.0, -14.8], "ωB97M-V_limited_at_300_°C_by": "a saddle", "ωB97M-V_tunnelling_factor_at_the_highest_saddle": [2.6, 1.8, 1.5, 1.3]}, "doubts": ["Only paths on which the neighbouring OH passes the proton on were sought here, and the direct one may be lower.", "Some of these results are doubtful; see the notes after them."], "notes_on_the_results": {"doubts": ["In the product the new group has bent back and binds the metal again (Hf–O 2.46 Å, order 0.29), which lowers its enthalpy and entropy. A surface may not allow that, unless it's by a neighbouring group of the site itself.", "In ωB97X-D3(BJ) Hf(OSiH2OSiH2OH)(N(CH3)2)3 has a singlet form at least 103 kJ/mol lower, in which one O–H bond has parted and a new N–H bond has formed, so it may not last."]}, "run_times": ["search over shapes, conformers and spins, with the learned potential OrbMol-v2, 2 runs (38 atoms): 230 to 324 s each on 16 vCPUs (AMD EPYC).", "ωB97X-D3(BJ) relaxations and vibrations, and single points in four functionals, in PySCF (38 atoms): 7,710 s on 16 vCPUs (AMD EPYC).", "search over shapes, conformers and spins, with the learned potential OrbMol-v2, 2 runs (11 atoms): 20 to 36 s each on 4 vCPUs (AMD EPYC, Intel Xeon).", "ωB97X-D3(BJ) relaxations and vibrations, and single points in four functionals, in PySCF (11 atoms): 267 s on 8 vCPUs (AMD EPYC).", "ωB97X-D3(BJ) relaxations and vibrations, and single points in four functionals, in PySCF (38 atoms): 7,216 s on 32 vCPUs (Intel Xeon).", "ωB97X-D3(BJ) relaxations and vibrations, and single points in four functionals, in PySCF (11 atoms): 154 s on 4 vCPUs (AMD EPYC).", "search for a reaction's path, with the learned potential OrbMol-v2 (49 atoms): 4,526 s on 16 vCPUs (AMD EPYC).", "ωB97X-D3(BJ) saddle search and vibrations, and single points in four functionals, in PySCF (49 atoms): 18,341 s on 32 vCPUs (AMD EPYC).", "ωB97X-D3(BJ) relaxation of a complex, its vibrations, and single points in four functionals, in PySCF, 2 runs (49 atoms): 16,517 to 18,704 s each on 32 vCPUs (AMD EPYC).", "search for a reaction's path, with the learned potential OrbMol-v2 (49 atoms): 4,542 s on 32 vCPUs (AMD EPYC)."]}